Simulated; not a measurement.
{"step": "CH2CCH2* → CH2CCH* + H*", "face": "tetragonal MoSi₂(110)", "method": "r²SCAN+rVV10 single points in two plane-wave PAW programs, our DFT code and VASP 6.6.1 (at 600 eV, mostly on its GW or hard potentials, with real-space projectors and from a rough start in RPBE), on a saddle and the minima on its two sides, as rev-vdW-DF2 made them from a learned potential's path. They share the slab of 84 atoms, the k-mesh and the smearing. Both values are without spin, so that they can be compared. rev-vdW-DF2 found no moment at the saddle, though r²SCAN may have a lower, magnetic state. The minima needn't be the lowest states of the reactants and products, and a star marks what is adsorbed. This tests the programs, and says nothing of the functional's own error.", "bonded": {"before": "C to 1 Mo and 1 Si (×2); H to 1 Mo; C to 1 Mo", "top": "C to 1 Mo and 1 Si (×2); H to 1 Mo; C to 1 Mo", "after": "C to 1 Mo and 1 Si (×2); H to 1 Mo; C to 1 Mo"}, "top_above_the_minimum_before_it_eV": {"our DFT code": 0.683, "VASP": 0.68, "difference": "0.003 eV, 0.4% of their mean size"}, "top_above_the_minimum_after_it_eV": {"our DFT code": 0.193, "VASP": 0.191, "difference": "0.002 eV, 1.0% of their mean size"}, "run_times": ["r²SCAN+rVV10 single point on a slab in our DFT code, with a search for lower electronic states, 3 runs (91 atoms): 320 to 383 s each on 16 vCPUs (Intel Xeon)."]}